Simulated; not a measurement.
{"property": "cleavage with guests", "host": "Ru", "host_structure": "hcp", "plane": "(0 0 0 1)", "guest": "H between sites", "coverage": "1.75 per nm², which is 1 in 9 of the plane's own cells", "series": ["The cleavage of hcp Ru on (0 0 0 1), with guests between sites, 1 in 9 cells", "The cleavage of hcp Ru on (0 0 0 1), with H between sites"], "definition": "The guests lie in an ordered sheet at the cut. The work of separation is the energy to part the crystal at a cut, per unit area, and so is the sum of the two new faces' energies. The rigid one moves the two sides apart with no atom relaxed, and the traction is its slope with the opening. The relaxed work's change for each guest is the guest's energy on the new face less that in the crystal, which is the segregation energy in Rice and Wang's theory of embrittlement. A negative one weakens the crystal. The number of guests is fixed, as in a fast fracture, and every cell is neutral. The relaxed work takes them from their lowest form in the crystal to their lowest on a face, and the rigid one parts the crystal as it has relaxed around them. The rigid values are those of one cut. The cut one layer further along, or one that leaves the guests on the other half, can be weaker. Other defects of the same atoms in the crystal, such as a guest on a host atom's site, with that atom pushed out, weren't searched, and may be lower. The z axis is the plane's normal, so a slab's upper face is (0 0 0 1).", "method": "r²SCAN in VASP 6.6.1 (a patched build), on 72 sites that are 17.0 Å thick, in a cell of 8.11 × 8.11 Å at 60°, with about 12.5 Å of vacuum once they're apart. The learned potential PET-MAD ranked the plane's cuts, of which r²SCAN's lowest was taken, and searched the clean faces for a reconstruction in this cell. It then relaxed the guest from a grid over the faces and from just under them, and from the crystal's empty spheres near the cut, in 142 relaxations. r²SCAN relaxed the lowest forms, and every value and structure here is DFT's. In the crystal the plane's lattice and the cell's lean were held, and its height relaxed on the coarser mesh, so the traction at no opening isn't quite zero. The guest was given no moment of its own in its relaxations. In the guest's relaxations, the host's own atoms were given moments only on a face whose clean form has some. Proposed forms in which a layer peels off, or a whole dense plane of a clean face slides onto other sites, were left out, since in a metastable crystal they begin another phase. The slab's middle, with 18 of its atoms, was held as in the crystal. The rest was relaxed on 12 k-points, and the energy is on 36 k-points, with Methfessel–Paxton smearing of 0.16 eV and, where its faces differ, a dipole correction. A relaxation had that only if the slab has a gap and its two vacuum levels differ by over 1 eV. The closed cell has the same points in the plane, and its cut was opened by lengthening its third vector, with fewer points along that as it opens, which can move the curve's tail by up to 3% of the work. All values are from plane waves to 600 eV and the PAW datasets Ru_sv_GW and H_GW. Stresses were corrected for the basis's Pulay stress. Moments, parallel on each face, were tried on any d elements among the atoms that lose bonds. A magnetic state is given if it's over 4 meV lower, so where moments are just setting in, a traction can be too high by a few per cent of the peak. PBEsol, RPBE and r²SCAN+rVV10 repeated the key energies, and the traction at r²SCAN's peak, as single points on its structures, strained to their own lattices, but for r²SCAN+rVV10, which is on r²SCAN's. The other functionals had the starting moments of r²SCAN's magnetic states, and tried no others. Bader's charges are from critic2. Neighbours are listed out to 3.22 Å, or to 1.22 times the nearest one's distance if that is more, and gaps are those on the k-mesh. There is no spin–orbit coupling, zero-point motion or temperature.", "known_errors": "On the cases calculated so far, the main method passed its check against published measurements, most of them taken from abstracts or at second hand: against hydrogen's measured heats of adsorption on metals, less those of solution, the sign was right in 16 of 16. The size was off by 27% (0.19 eV) at the median of 16, and typically 1.3 times the measured one, and the order was right in 96% of the pairs whose measurements differ by over 30%. In a few tests, a finer k-mesh, a thicker slab or single points in a second code, our DFT code, moved a guest's change in the relaxed work by about 0.01 eV, or under 1% of its cell's work. A harder search of 9 random cases moved none by over 0.01 eV. Those forms are included, but a face, or a guest on a site, may have a lower one too. The changes in the rigid work and the traction depend far more on the guest's form, and on how it lies to the cut: with N in AlN, two equally low forms give the first as 0.0 and −1.0 eV. ", "change_in_the_relaxed_work_eV_per_guest": {"r2SCAN": -0.97, "PBEsol": -0.92, "RPBE": -0.9, "r2SCAN+rVV10": -0.99}, "agreement_on_that_change": "The methods agree on the sign. They span 0.09 eV, or 10% of their mean size.", "change_in_the_relaxed_work_percent": {"r2SCAN": -4.8, "PBEsol": -4.3, "RPBE": -5.1, "r2SCAN+rVV10": -4.3}, "change_in_the_rigid_work_eV_per_guest": {"r2SCAN": -0.94, "PBEsol": -0.89, "RPBE": -0.87, "r2SCAN+rVV10": -0.93}, "change_in_the_peak_traction_percent": {"r2SCAN": -2.4, "PBEsol": -2.2, "RPBE": -2.3, "r2SCAN+rVV10": -2.3}, "agreement_on_the_traction's_change": "The methods agree on the sign. They span 0.2 percentage points, or 9% of their mean size.", "relaxed_work_of_separation_J_per_m2": {"with_guests": {"r2SCAN": 5.43, "PBEsol": 5.82, "RPBE": 4.59, "r2SCAN+rVV10": 6.22}, "clean": {"r2SCAN": 5.7, "PBEsol": 6.09, "RPBE": 4.84, "r2SCAN+rVV10": 6.5}}, "peak_traction_GPa": {"with_guests": {"r2SCAN": 38.5, "PBEsol": 41.2, "RPBE": 34.0, "r2SCAN+rVV10": 40.9}, "clean": {"r2SCAN": 39.5, "PBEsol": 42.1, "RPBE": 34.8, "r2SCAN+rVV10": 41.9}}, "cut": {"bonds_broken_in_the_cell": "27 Ru–Ru of 2.64 Å", "outermost_atoms": "9 Ru on both faces", "gap_between_its_atomic_planes_ang": 2.13}, "perfect_crystal_r2SCAN": {"space_group": "P6_3/mmc (194)", "conventional_cell_to_which_the_indices_refer": {"a_ang": 2.704, "c_ang": 4.26, "gamma": 120.0}, "atoms": [{"element": "Ru", "neighbours_ang": "6 Ru at 2.641, 6 Ru at 2.704", "bader_charge_e": 0.0}]}, "guest_in_the_crystal_r2SCAN": {"distance_from_the_cut's_middle_ang": 0.0, "neighbours_ang": "6 Ru at 1.930", "bader_charge_e": -0.22, "expansion_along_the_normal_on_the_coarser_mesh_ang": 0.04, "that_on_the_finer_mesh_estimated_from_its_remaining_stress_ang": 0.02, "starts_on_the_coarser_mesh": [{"start": "one of the search's", "ended": "as the one given"}, {"start": "one of the search's", "energy_eV": 0.48, "distance_from_the_cut's_middle_ang": 0.57, "neighbours_ang": "4 Ru at 1.733, 1 Ru at 2.644, 9 Ru at 3.165"}, {"start": "a shake of the best", "energy_eV": 0.0}], "structure": {"cell_ang": [[8.113, 0.0, 0.0], [4.056, 7.026, 0.0], [0.0, 0.0, 17.08]], "atoms_ang": ["Ru -1.377 -0.792 1.095", "Ru -1.356 0.787 3.212", "Ru -1.351 -0.777 5.344", "Ru -1.351 0.784 7.477", "Ru -1.351 -0.777 9.611", "Ru -1.351 0.784 11.743", "Ru -1.356 -0.779 13.875", "Ru -1.377 0.799 15.992", "Ru 0.001 1.595 1.095", "Ru 0.001 3.129 3.213", "Ru 0.001 1.565 5.344", "Ru 0.001 3.126 7.477", "Ru 0.001 1.565 9.611", "Ru 0.001 3.127 11.744", "Ru 0.001 1.570 13.875", "Ru 0.001 3.134 16.013", "Ru 1.353 3.907 1.073", "Ru 1.350 5.467 3.213", "Ru 1.354 3.907 5.345", "Ru 1.354 5.468 7.477", "Ru 1.353 3.907 9.609", "Ru 1.353 5.468 11.744", "Ru 1.352 3.908 13.876", "Ru 1.347 5.464 16.013", "Ru 1.379 -0.792 1.095", "Ru 1.357 0.787 3.212", "Ru 1.353 -0.777 5.344", "Ru 1.353 0.784 7.477", "Ru 1.353 -0.777 9.611", "Ru 1.353 0.784 11.743", "Ru 1.357 -0.779 13.875", "Ru 1.379 0.799 15.992", "Ru 2.712 1.569 1.075", "Ru 2.706 3.126 3.211", "Ru 2.705 1.565 5.344", "Ru 2.706 3.126 7.478", "Ru 2.705 1.565 9.611", "Ru 2.705 3.127 11.743", "Ru 2.708 1.567 13.875", "Ru 2.706 3.126 16.015", "Ru 4.057 3.899 1.075", "Ru 4.057 5.463 3.212", "Ru 4.057 3.907 5.344", "Ru 4.057 5.468 7.477", "Ru 4.057 3.907 9.611", "Ru 4.057 5.468 11.743", "Ru 4.057 3.904 13.875", "Ru 4.057 5.438 15.992", "Ru 4.057 -0.778 1.073", "Ru 4.057 0.786 3.211", "Ru 4.057 -0.776 5.345", "Ru 4.057 0.785 7.478", "Ru 4.057 -0.778 9.609", "Ru 4.057 0.784 11.743", "Ru 4.057 -0.778 13.876", "Ru 4.057 0.785 16.015", "Ru 5.403 1.569 1.075", "Ru 5.408 3.126 3.211", "Ru 5.409 1.565 5.344", "Ru 5.409 3.126 7.478", "Ru 5.410 1.565 9.611", "Ru 5.410 3.127 11.743", "Ru 5.407 1.567 13.875", "Ru 5.409 3.126 16.015", "Ru 6.762 3.907 1.073", "Ru 6.764 5.467 3.213", "Ru 6.761 3.907 5.345", "Ru 6.761 5.468 7.477", "Ru 6.762 3.907 9.609", "Ru 6.762 5.468 11.744", "Ru 6.763 3.908 13.876", "Ru 6.768 5.464 16.013", "H 4.057 7.029 0.004"]}}, "guest_on_a_face_r2SCAN": {"face": "upper", "height_over_the_host's_outermost_atom_ang": 1.07, "neighbours_ang": "3 Ru at 1.902", "bader_charge_e": -0.28, "work_function_eV": {"upper_face": 5.03, "lower_face": 5.01}, "starts_on_the_coarser_mesh": [{"start": "one of the search's", "ended": "as the one given"}, {"start": "one of the search's", "energy_eV": 0.1, "face": "upper", "height_over_the_host's_outermost_atom_ang": 1.04, "neighbours_ang": "3 Ru at 1.895, 1 Ru at 3.113"}, {"start": "a shake of the best", "energy_eV": 0.0}], "structure": {"cell_ang": [[8.113, 0.0, 0.0], [4.056, 7.026, 0.0], [0.0, 0.0, 27.4]], "atoms_ang": ["Ru -1.352 -0.781 6.314", "Ru -1.350 0.780 8.365", "Ru -1.351 -0.781 10.497", "Ru -1.351 0.780 12.641", "Ru -1.351 -0.781 14.771", "Ru -1.351 0.781 16.918", "Ru -1.349 -0.780 19.051", "Ru -1.363 0.787 21.118", "Ru 0.001 1.562 6.314", "Ru 0.001 3.122 8.364", "Ru 0.001 1.561 10.497", "Ru 0.001 3.122 12.641", "Ru 0.001 1.561 14.771", "Ru 0.001 3.122 16.916", "Ru 0.001 1.559 19.051", "Ru 0.001 3.134 21.091", "Ru 1.354 3.902 6.314", "Ru 1.353 5.464 8.364", "Ru 1.354 3.903 10.498", "Ru 1.353 5.464 12.641", "Ru 1.353 3.903 14.771", "Ru 1.354 5.464 16.916", "Ru 1.357 3.901 19.041", "Ru 1.343 5.458 21.091", "Ru 1.354 -0.781 6.314", "Ru 1.353 0.780 8.365", "Ru 1.353 -0.781 10.497", "Ru 1.353 0.780 12.641", "Ru 1.353 -0.781 14.771", "Ru 1.354 0.781 16.918", "Ru 1.352 -0.780 19.051", "Ru 1.366 0.787 21.118", "Ru 2.706 1.561 6.314", "Ru 2.705 3.122 8.363", "Ru 2.706 1.561 10.497", "Ru 2.705 3.122 12.641", "Ru 2.705 1.561 14.771", "Ru 2.704 3.123 16.908", "Ru 2.714 1.566 19.043", "Ru 2.694 3.129 21.094", "Ru 4.058 3.902 6.314", "Ru 4.058 5.464 8.365", "Ru 4.058 3.902 10.497", "Ru 4.058 5.464 12.641", "Ru 4.058 3.903 14.771", "Ru 4.058 5.463 16.918", "Ru 4.058 3.893 19.043", "Ru 4.058 5.450 21.118", "Ru 4.058 -0.780 6.314", "Ru 4.058 0.780 8.363", "Ru 4.058 -0.781 10.498", "Ru 4.058 0.780 12.641", "Ru 4.058 -0.781 14.771", "Ru 4.058 0.779 16.908", "Ru 4.058 -0.777 19.041", "Ru 4.058 0.767 21.094", "Ru 5.409 1.561 6.314", "Ru 5.410 3.122 8.363", "Ru 5.409 1.561 10.497", "Ru 5.410 3.122 12.641", "Ru 5.410 1.561 14.771", "Ru 5.411 3.123 16.908", "Ru 5.401 1.566 19.043", "Ru 5.421 3.129 21.094", "Ru 6.761 3.902 6.314", "Ru 6.762 5.464 8.364", "Ru 6.762 3.903 10.498", "Ru 6.762 5.464 12.641", "Ru 6.762 3.903 14.771", "Ru 6.761 5.464 16.916", "Ru 6.758 3.901 19.041", "Ru 6.772 5.458 21.091", "H 0.001 0.000 22.184"]}}, "clean_slab_r2SCAN": {"work_function_eV": 5.0, "largest_move_from_the_crystal's_sites_ang": 0.06}, "rigid_opening_with_guests_r2SCAN": {"columns": ["opening_ang", "energy_J_per_m2", "traction_GPa"], "rows": ["0 | 0.0 | 0.69", "0.25 | 0.501 | 32.7", "0.45 | 1.223 | 38.4", "0.5 | 1.415 | 38.5", "0.65 | 1.982 | 37.5", "0.9 | 2.859 | 32.7", "1.4 | 4.17 | 20.2", "2.2 | 5.17 | 6.84", "apart | 5.613 | –"]}, "rigid_opening_clean_r2SCAN": {"columns": ["opening_ang", "energy_J_per_m2", "traction_GPa"], "rows": ["0 | 0.0 | -0.06", "0.25 | 0.507 | 33.6", "0.45 | 1.249 | 39.3", "0.51 | 1.483 | 39.5", "0.65 | 2.026 | 38.6", "0.9 | 2.931 | 33.9", "1.4 | 4.303 | 21.4", "2.2 | 5.389 | 7.56", "apart | 5.878 | –"]}, "run_times": ["r²SCAN relaxation of the crystal, in VASP (2 atoms): 491 s on 16 vCPUs (AMD EPYC).", "a search of cuts and their faces on the learned potential PET-MAD (8 atoms): 147 s on 16 vCPUs (AMD EPYC).", "r²SCAN relaxation of a slab, in VASP (8 atoms): 353 s on 16 vCPUs (AMD EPYC).", "r²SCAN trial of moments, in VASP (8 atoms): 485 s on 16 vCPUs (AMD EPYC).", "r²SCAN relaxation of a slab, from a shake, in VASP (8 atoms): 817 s on 16 vCPUs (AMD EPYC).", "a search of faces in a wider cell on the learned potential PET-MAD (72 atoms): 321 s on 16 vCPUs (AMD EPYC).", "r²SCAN relaxation of a slab, in VASP, 4 runs (72 to 73 atoms): 6,030 to 10,871 s each on 32 vCPUs (AMD EPYC, Intel Xeon).", "r²SCAN trial of moments, in VASP (72 atoms): 16,305 s on 32 vCPUs (AMD EPYC).", "r²SCAN relaxation of a slab, from a shake, in VASP, 2 runs (72 to 73 atoms): 13,711 to 21,205 s each on 32 vCPUs (AMD EPYC, Intel Xeon).", "a search of a guest's sites on the learned potential PET-MAD (72 atoms): 102 s on 16 vCPUs (AMD EPYC).", "r²SCAN single point of the closed cell, in VASP, 3 runs (72 to 73 atoms): 3,033 to 5,736 s each on 32 vCPUs (AMD EPYC, Intel Xeon).", "r²SCAN single point of a slab, in VASP, 4 runs (72 to 73 atoms): 10,568 to 27,417 s each on 32 vCPUs (AMD EPYC, Intel Xeon).", "r²SCAN single point of a partly opened cut, in VASP, 14 runs (72 to 73 atoms): 3,334 to 6,128 s each on 32 vCPUs (AMD EPYC, Intel Xeon).", "PBEsol relaxation of the crystal, in VASP (2 atoms): 73 s on 16 vCPUs (AMD EPYC).", "PBEsol single point of the closed cell, in VASP, 2 runs (72 to 73 atoms): 3,542 to 3,701 s each on 32 vCPUs (AMD EPYC).", "PBEsol single point of a slab, in VASP, 4 runs (72 to 73 atoms): 3,314 to 5,691 s each on 32 vCPUs (AMD EPYC).", "PBEsol single point of a partly opened cut, in VASP, 2 runs (72 to 73 atoms): 4,013 to 8,265 s each on 32 vCPUs (AMD EPYC, Intel Xeon).", "RPBE relaxation of the crystal, in VASP (2 atoms): 80 s on 16 vCPUs (AMD EPYC).", "RPBE single point of the closed cell, in VASP, 2 runs (72 to 73 atoms): 3,327 to 3,839 s each on 32 vCPUs (AMD EPYC).", "RPBE single point of a slab, in VASP, 4 runs (72 to 73 atoms): 5,054 to 7,333 s each on 32 vCPUs (AMD EPYC).", "RPBE single point of a partly opened cut, in VASP, 2 runs (72 to 73 atoms): 4,408 to 7,415 s each on 32 vCPUs (AMD EPYC, Intel Xeon).", "r²SCAN+rVV10 single point of the closed cell, in VASP, 2 runs (72 to 73 atoms): 3,480 to 4,488 s each on 32 vCPUs (AMD EPYC, Intel Xeon).", "r²SCAN+rVV10 single point of a slab, in VASP, 4 runs (72 to 73 atoms): 3,790 to 13,142 s each on 32 vCPUs (AMD EPYC).", "r²SCAN+rVV10 single point of a partly opened cut, in VASP, 2 runs (72 to 73 atoms): 4,068 to 5,030 s each on 32 vCPUs (AMD EPYC).", "a search of a guest's sites under the faces on the learned potential PET-MAD (72 atoms): 68 s on 16 vCPUs (AMD EPYC).", "a search of a guest's sites in the crystal on the learned potential PET-MAD (72 atoms): 169 s on 16 vCPUs (Intel Xeon).", "r²SCAN relaxation of the crystal with its guest, in VASP, 3 runs (73 atoms): 5,517 to 11,427 s each on 32 vCPUs (AMD EPYC).", "r²SCAN relaxation of the crystal with its guest, from a shake, in VASP (73 atoms): 19,137 s on 32 vCPUs (Intel Xeon)."]}